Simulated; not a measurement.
{"formula": "Ca6RhCu2", "space_group": "P2_1/c", "property": "orbital make-up of the electronic states", "method": {"name": "r²SCAN, with Löwdin's projections of the states", "program": "our DFT code", "known_error": "In our tests on 61 crystals, our DFT code and VASP agreed within 0.05 eV on a centre and 1 point on a share nine times in ten, but another choice of orbitals often changes a share by 10 to 60% of itself, and typically moves a centre by 0.1 eV, or by 0.3 for an early metal's d and 0.7 for a metal's p."}, "notes": ["Our DFT code projects the states on free atoms' orbitals, made orthogonal by Löwdin's method, and our own script averages over energy, so counts and shares are approximate.", "A shell's centre is the mean energy of the middle 80% of its filled states, over all its element's atoms, and its marks are the means around their 10% and 90% points. Its count includes its share of the bonds, so a formally empty shell has one too.", "Energies are from the Fermi level, and states are counted down to −12 eV. A shell may have gaps between its marks, so its centre is a mean and needn't be a level. Weight in a distant band can pull a mark far out, and the centre too.", "Densities of states are of both spins, and are converged to about 5%, except beside narrow peaks and in dips. Those at the Fermi level are averaged over about 0.1 eV, so beside a steep edge they take in its tail.", "The empty d shell of Ca is projected on for the shares, and not for the counts.", "The d shell of Ca is wide enough to take in part of the neighbours' states, so its weight at the Fermi level can be too high."], "caution": "Some of these results are doubtful; see the notes after them.", "structure": {"cell": {"a": 6.87, "b": 7.742, "c": 12.275, "beta": 125.22}, "sites": [["Ca", "4e", 0.1038, 0.039, 0.2509], ["Ca", "4e", 0.2251, 0.684, 0.0647], ["Ca", "4e", 0.4045, 0.1662, 0.0684], ["Rh", "2a", 0, 0, 0], ["Cu", "4e", 0.285, 0.1232, 0.7353]], "relaxed_in": "r²SCAN", "starting_structure": "a guess, made by putting other elements into a known structure and scaling its cell"}, "values": {"filled_shells": {"Rh 4d": {"electrons_per_atom": 9.2, "centre_eV": -2.04, "lower_mark_eV": -2.4, "upper_mark_eV": -1.7}, "Cu 3d": {"electrons_per_atom": 9.9, "centre_eV": -2.83, "lower_mark_eV": -2.9, "upper_mark_eV": -2.7}}, "states_at_the_fermi_level_per_eV_per_atom": 0.57, "mean_states_per_eV_per_atom_in_ranges_from_the_fermi_level": {"−1.5 to 0 eV": 0.47, "−0.3 to 0 eV": 0.47, "0 to 0.3 eV": 0.61, "0 to 1.5 eV": 0.82}, "shares_at_the_fermi_level_percent": {"Ca 3d": 50, "Rh 4d": 2, "Cu 3d": 1, "the rest": 46}, "states_at_the_fermi_level_per_eV_per_atom_of_its_element": {"Ca 3d": 0.43, "Rh 4d": 0.12, "Cu 3d": 0.034}}, "ground_state": {"method": "r²SCAN", "program": "our DFT code", "energy_above_hull_meV_per_atom": 81, "magnetic_order": "none"}, "notes_on_the_results": {"notes": ["Within 1.5 eV of the Fermi level the density of states, per eV and atom and averaged over about 0.1 eV, is highest (1.03) at the upper end of that range. Within 1.5 eV of the Fermi level it is lowest (0.42) at −1.05 eV.", "The rest of the states lies in shells that aren't named, such as most elements' outer s, or in no orbital, as between the atoms. At the Fermi level it is so large that the named shells are a poor description. Most metals' empty p shells aren't projected on, so their neighbours' counts and shares take in part of that weight."]}, "run_times": {"this_property": ["Our DFT code, r²SCAN single point with density of states, 2 runs (18 atoms, 100 k-points, 630-point k-mesh for the density of states): 87 s to 2.3 min each on 16 vCPUs (Intel Xeon).", "Of these, the runs added for the analysis of the shells (methods run: r²SCAN) used 36 vCPU-minutes.", "Of these, the runs added for the analysis of the Fermi level (methods run: r²SCAN) used 23 vCPU-minutes.", "A calculation may also rest on runs that weren't added for it."]}}